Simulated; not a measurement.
{"film": "amorphous Ga–Zn oxide (Ga:Zn = 5:1)", "defect": "one H in an oxygen vacancy", "series": "Single H atoms in oxygen vacancies in amorphous Ga–Zn oxide (Ga:Zn = 5:1), from site to site", "method": "Plane-wave PAW DFT in our DFT code, at the one k-point (¼, ¼, ¼) and at the film's own fixed lattice. r²SCAN found the structures, with the middle of a smooth cutoff at 330 eV in the searches and then at 540 eV. HSE06, DD-PBE0 and HISS are single points at those structures, at 510 eV. DD-PBE0 has 1/ε∞ = 0.309 of exact exchange, by the film's calculated ε∞, and HISS is a double range-separated hybrid. An even number of electrons was relaxed without spin, and then tested for a lower magnetic state in r²SCAN, but in the hybrids only at saddles with a narrow gap. \"HSE06, relaxed\" is no single point, but has each structure converged again in HSE06. At each charge DFT relaxed starting structures about the site, and for a full shell that stayed there a learned potential proposed more. The lowest form at the site was taken, which needn't be the lowest in the cell. Where hops were searched, it then settled, step by step, into any lower minimum that it reaches with its electrons kept, either over less than 0.2 eV or, if that minimum is no hop away, by a way no higher than its lowest hop. Values are for the settled form unless they say otherwise. Only forms with the H on metal were searched, and a hydroxyl beside trapped electrons may lie lower. Further electrons count as the defect's if a metal within 4.2 Å of the H has a good share of them, so their trap may be a new bond beside it. Some starts at −1 moved metals or an O by 1 to 3 Å to make room for one, and how fast such a form arises is unknown. The learned potential followed up only the first round of those starts, and only where that gave a new or lower form. A hop moves an O or H by over 1.5 Å to another site, or changes what an H is bonded to. It keeps any trapped electrons at every minimum and saddle on its way, and in r²SCAN has a barrier back of at least 0.15 eV. Its barrier is r²SCAN's highest saddle over the start, with no zero-point energy or correction for images. Where it has several, those within 0.1 eV of that one were tested too, and some lower ones, as where its prefactor is large. Its rate adds the waiting time over any of them that lengthens the wait by a quarter or more in some method. An untested one may still be the slowest. A rate is along that one way, and counts no time in any minimum but the start. A hop's end may fall further. A single hop may be undone, so these aren't the activation energies of diffusion. Climbing-image nudged elastic bands (NEBs) ran towards the likeliest neighbouring minima. A saddle was sought at each hump, and any that converged was relaxed down both sides, until saddles, or NEBs with no hump, joined the two ends, or a few rounds had run. The lowest hops found are given, with each sort of end in turn. Rates are from harmonic transition-state theory with quantum modes and no thermal expansion, times Skodje and Truhlar's tunnelling factor for a parabolic barrier. A prefactor is one saddle's rate divided by exp(−barrier/kT), so it includes the zero-point energy, which the barrier leaves out. Every method's rate has r²SCAN's prefactor, in which any other mode within 15 cm⁻¹ of zero counts as 15. The modes are the whole cell's, at the lower cutoff. Structures and charges are r²SCAN's. In, Ga and Zn count as bonded to O within 2.65, 2.35 and 2.5 Å, and to H within 2.45, 2.2 and 2.25. A bond to O is broken or made if it passes that by 0.15 Å on both sides. Coordinates are in Å from the O, the vacant site, the H or the middle of two H.", "film's_making": "The film is modelled by 8 cubic, periodic and stoichiometric cells of 174 atoms, with no surface and no hydrogen of their own. A learned potential cooled each from a melt, at 10 K/ps from 1,900 to 700 K, at no pressure. r²SCAN relaxed the cells to zero pressure, though a cube keeps a shear stress of about 1 GPa, and aged them: it put a vacancy (neutral, and +2) or a proton at each O, or a hydride beside each metal atom, relaxed, undid that and relaxed again, and kept any form that was over 0.04 eV lower with no O–O or metal–metal bond. A wider search can still find lower ones. A sputtered or ALD film isn't made so, and its structure may differ.", "known_errors": "At 34 sites r²SCAN's search was repeated with twice the effort and another seed. Of their 50 lowest barriers, 37 stayed within 0.05 eV. The rest moved by a median of 24%, and three several-fold, mostly as the defect began in another form. At the full cutoff and with opposite finite differences, 12 hops' r²SCAN prefactors moved by 0.08 of a decade (root mean square; 20%), but the harmonic approximation itself wasn't tested. Converged again in cells eight times as large, in r²SCAN at the lower cutoff, 61 barriers moved by 0.10 eV (root mean square; 12% of their mean), and most where the defect rearranges the film widely. Nine more had saddles whose filled level lay over r²SCAN's conduction edge or within 0.3 eV of it, and at least four of those ionised. Even with their electrons kept at the defect, the nine fell by 25% on average (17% in HSE06 at those structures), and two by over 75%. At the same structures, 31 r²SCAN barriers differed in VASP by 0.05 eV (root mean square; 6%). Against the RPA at the same structures, 36 barriers of defects with H were on average 12% lower in r²SCAN, and 7 to 8% in HSE06 and DD-PBE0, while HISS's scattered by 12%. For 24 of bare vacancies, the root mean square difference was 5% in HSE06 and DD-PBE0, 10% in r²SCAN and 14% in HISS.", "lab_check": "We found no measured barrier or rate that is known to be this defect's, so these values are unchecked. Models of films' anneals and transistors' drift that were built on like calculations have missed their tests against measurements.", "cell": {"atoms": "Ga60 Zn12 O102", "side_Å": 12.86, "film's_density_g/cm³": 5.2}, "site": "cell 7, site 72 (Ga3), an O that was chosen at random, apart from its cell's others", "charges": [{"charge": "+1", "start": {"vacant_O_site_in_the_perfect_film": {"its_metals_(and_how_many_O_each_has)": "Ga at 1.83 Å (4 O), Ga at 1.86 Å (4 O), Ga at 1.98 Å (5 O)", "Bader_charge_e": -1.34, "electron's_potential_energy_over_the_mean_at_O_eV": 0.26}, "hydrogen_is": "H on metal", "hydrogen": [{"nearest_O_Å": 2.43, "its_metals": "Ga at 1.56 Å (3 O)", "Bader_charge_e": -0.44}]}, "search": "36 relaxations at neighbouring places, 31 NEBs and 34 saddles", "hops": [{"hop": "from H on metal to a hydroxyl", "saddles_on_the_way": 1, "H_moves_Å": [1.83], "film's_change": {"furthest_move": "Ga by 1.05 Å", "move_over_0.5_Å": "1 Ga", "bonds_broken": "1 Ga–O", "bonds_made": "1 Ga–O"}, "saddle": {"its_unstable_mode_moves_most": "H", "hydrogen": [{"nearest_O_Å": 1.307, "next_O_Å": 2.57, "between_those_O_Å": 3.19, "nearest_O's_metals": "Ga at 1.84 Å (4 O), Ga at 1.87 Å (4 O)", "its_metals": "Ga at 1.90 Å (3 O), Ga at 1.95 Å (3 O)", "Bader_charge_e": 0.04}], "atoms_within_3.5_Å_of_the_moving_H_xyz": "H 0.00 0.00 0.00; O -0.11 -1.27 0.28; Ga 1.56 1.01 0.37; Ga -0.90 1.65 -0.52; Ga -1.13 -1.02 1.79; O 0.35 0.13 -2.55; O 2.49 -0.11 -0.74; Ga 1.59 -1.25 -1.94; O -2.32 0.87 -1.45; O -2.60 -0.05 1.37; Ga -0.41 -2.92 -0.57; O 2.10 0.48 2.09; O -1.52 2.54 1.02; Zn -1.56 -0.35 -2.72; O -0.58 -0.03 3.25; O -0.28 3.02 -1.61; O 2.11 2.75 0.10; O 0.35 -2.66 -2.23", "imaginary_wavenumber_cm⁻¹": 1177}, "end": {"hydrogen_is": "a hydroxyl", "hydrogen": [{"nearest_O_Å": 0.982, "next_O_Å": 2.37, "between_those_O_Å": 3.14, "nearest_O's_metals": "Ga at 1.89 Å (4 O), Ga at 1.95 Å (5 O)", "Bader_charge_e": 0.56}], "trapped_electrons": {"of_the_highest_filled_level": "Ga with 3 O has 17% (and gains 0.60 e), Ga with 3 O has 17% (and gains 0.62 e)", "closest_of_those_metals": "Ga–Ga at 2.55 Å, against 3.25 in the perfect film"}}, "end_over_the_start_eV": {"r²SCAN": 0.82, "HSE06": 0.84, "DD-PBE0": 0.94, "HISS": 1.19, "HSE06, relaxed": 0.84}, "barrier_eV": {"r²SCAN": 1.25, "HSE06": 1.29, "DD-PBE0": 1.39, "HISS": 1.59, "HSE06, relaxed": 1.29}, "barrier's_range_across_methods": {"eV": 0.35, "percent_of_their_mean": 26}, "zero-point_change_eV": -0.11, "rates": {"100 °C": {"prefactor_THz": 300.0, "log10_of_the_rate_per_second": {"r²SCAN": -2.3, "HSE06": -2.9, "DD-PBE0": -4.3, "HISS": -7.1, "HSE06, relaxed": -3.0}, "range_in_decades": 4.7, "H's_rate_over_D's": 3.5}, "250 °C": {"prefactor_THz": 91.0, "log10_of_the_rate_per_second": {"r²SCAN": 2.0, "HSE06": 1.5, "DD-PBE0": 0.6, "HISS": -1.4, "HSE06, relaxed": 1.5}, "range_in_decades": 3.4, "H's_rate_over_D's": 2.2}, "400 °C": {"prefactor_THz": 55.0, "log10_of_the_rate_per_second": {"r²SCAN": 4.4, "HSE06": 4.1, "DD-PBE0": 3.3, "HISS": 1.8, "HSE06, relaxed": 4.1}, "range_in_decades": 2.6, "H's_rate_over_D's": 1.8}}}, {"hop": "from H on metal to a hydroxyl", "saddles_on_the_way": 1, "H_moves_Å": [2.42], "film's_change": {"furthest_move": "Ga by 1.03 Å", "move_over_0.5_Å": "1 Ga", "bonds_broken": "1 Ga–O", "bonds_made": "1 Ga–O"}, "saddle": {"its_unstable_mode_moves_most": "H", "hydrogen": [{"nearest_O_Å": 1.418, "next_O_Å": 2.43, "between_those_O_Å": 2.79, "nearest_O's_metals": "Ga at 1.89 Å (4 O), Zn at 2.03 Å (4 O), Ga at 2.06 Å (5 O)", "its_metals": "Ga at 1.78 Å (3 O), Ga at 1.91 Å (3 O)", "Bader_charge_e": -0.05}], "atoms_within_3.5_Å_of_the_moving_H_xyz": "H 0.00 0.00 0.00; O 0.06 -0.57 -1.30; Ga -1.31 1.06 0.59; Ga 1.20 0.24 1.46; O 2.22 -0.88 0.44; O -0.27 -2.09 1.42; Ga 1.32 -2.07 -0.69; O -0.71 2.47 -0.46; O -2.65 0.16 -0.32; Zn -1.89 -1.11 -1.54; Ga 0.77 0.37 -2.78; O 1.79 2.00 1.20; Ga 0.77 3.23 0.27; O -1.84 1.79 2.21", "imaginary_wavenumber_cm⁻¹": 1158}, "end": {"hydrogen_is": "a hydroxyl", "hydrogen": [{"nearest_O_Å": 0.974, "next_O_Å": 2.36, "between_those_O_Å": 2.79, "nearest_O's_metals": "Ga at 1.92 Å (4 O), Zn at 2.10 Å (4 O), Ga at 2.26 Å (5 O)", "Bader_charge_e": 0.55}], "trapped_electrons": {"of_the_highest_filled_level": "Ga with 3 O has 18% (and gains 0.64 e), Ga with 3 O has 18% (and gains 0.58 e)", "closest_of_those_metals": "Ga–Ga at 2.55 Å, against 3.25 in the perfect film"}}, "end_over_the_start_eV": {"r²SCAN": 0.58, "HSE06": 0.55, "DD-PBE0": 0.62, "HISS": 0.81, "HSE06, relaxed": 0.54}, "barrier_eV": {"r²SCAN": 1.4, "HSE06": 1.45, "DD-PBE0": 1.55, "HISS": 1.75, "HSE06, relaxed": 1.45}, "barrier's_range_across_methods": {"eV": 0.35, "percent_of_their_mean": 23}, "zero-point_change_eV": -0.09, "rates": {"100 °C": {"prefactor_THz": 130.0, "log10_of_the_rate_per_second": {"r²SCAN": -4.8, "HSE06": -5.5, "DD-PBE0": -6.8, "HISS": -9.5, "HSE06, relaxed": -5.5}, "range_in_decades": 4.7, "H's_rate_over_D's": 3.2}, "250 °C": {"prefactor_THz": 45.0, "log10_of_the_rate_per_second": {"r²SCAN": 0.2, "HSE06": -0.3, "DD-PBE0": -1.3, "HISS": -3.2, "HSE06, relaxed": -0.3}, "range_in_decades": 3.4, "H's_rate_over_D's": 2.1}, "400 °C": {"prefactor_THz": 29.0, "log10_of_the_rate_per_second": {"r²SCAN": 3.0, "HSE06": 2.6, "DD-PBE0": 1.9, "HISS": 0.4, "HSE06, relaxed": 2.6}, "range_in_decades": 2.6, "H's_rate_over_D's": 1.8}}}, {"hop": "H moves among the metals", "saddles_on_the_way": 1, "H_moves_Å": [3.32], "film's_change": {"furthest_move": "O by 1.65 Å", "move_over_0.5_Å": "5 O and 1 Ga", "bonds_broken": "2 Zn–O", "bonds_made": "4 Ga–O"}, "saddle": {"its_unstable_mode_moves_most": "H", "hydrogen": [{"nearest_O_Å": 2.209, "its_metals": "Ga at 1.58 Å (4 O)", "Bader_charge_e": -0.41}], "atoms_within_3.5_Å_of_the_moving_H_xyz": "H 0.00 0.00 0.00; Ga -1.28 0.45 0.81; O 0.69 -1.85 -0.99; O -0.66 2.29 0.32; O -2.31 -1.00 0.19; O 1.68 0.68 1.78; Zn -0.75 1.74 -1.79; Ga 1.09 2.18 0.94; Zn -1.24 -2.12 -0.94; Ga 1.33 -0.71 -2.27; Ga 1.78 -1.12 2.07; O 0.38 0.71 -2.92; O -1.29 0.63 2.69; O 2.08 2.62 -0.58; O -3.01 1.53 0.35; O 0.41 -2.75 2.08", "imaginary_wavenumber_cm⁻¹": 148}, "end": {"hydrogen_is": "H on metal", "hydrogen": [{"nearest_O_Å": 2.459, "its_metals": "Zn at 1.63 Å (3 O), Ga at 1.74 Å (5 O)", "Bader_charge_e": -0.46}]}, "end_over_the_start_eV": {"r²SCAN": 1.49, "HSE06": 1.54, "DD-PBE0": 1.61, "HISS": 1.81, "HSE06, relaxed": 1.54}, "barrier_eV": {"r²SCAN": 1.94, "HSE06": 2.0, "DD-PBE0": 2.09, "HISS": 2.32, "HSE06, relaxed": 2.0}, "barrier's_range_across_methods": {"eV": 0.38, "percent_of_their_mean": 18}, "zero-point_change_eV": -0.09, "rates": {"100 °C": {"prefactor_THz": 20.0, "log10_of_the_rate_per_second": {"r²SCAN": -12.9, "HSE06": -13.7, "DD-PBE0": -15.0, "HISS": -18.0, "HSE06, relaxed": -13.8}, "range_in_decades": 5.1, "H's_rate_over_D's": 1.1}, "250 °C": {"prefactor_THz": 13.0, "log10_of_the_rate_per_second": {"r²SCAN": -5.6, "HSE06": -6.2, "DD-PBE0": -7.1, "HISS": -9.2, "HSE06, relaxed": -6.2}, "range_in_decades": 3.7, "H's_rate_over_D's": 1.1}, "400 °C": {"prefactor_THz": 11.0, "log10_of_the_rate_per_second": {"r²SCAN": -1.5, "HSE06": -1.9, "DD-PBE0": -2.6, "HISS": -4.3, "HSE06, relaxed": -2.0}, "range_in_decades": 2.8, "H's_rate_over_D's": 1.1}}}]}], "note_on_the_runs": "A run of rough relaxations has up to four, with the time of all and the steps of the longest.", "run_times": ["rough r²SCAN relaxations of a search, in our DFT code, 9 runs (174 atoms): 487 to 949 s each on 4 vCPUs (AMD EPYC, Intel Xeon).", "rough r²SCAN bands, with their saddles and descents, in our DFT code, 31 runs (174 atoms): 280 to 9,147 s each on 4 vCPUs (AMD EPYC, Intel Xeon).", "r²SCAN saddle search and single point, in our DFT code, 3 runs (174 atoms): 192 to 217 s each on 8 vCPUs (AMD EPYC).", "single points in HSE06, DD-PBE0, HISS, with the search for lower states, in our DFT code, 6 runs (174 atoms): 38 to 69 s each on one H100.", "HSE06 saddle search and single point, in our DFT code, 3 runs (174 atoms): 27 s each on one H100.", "r²SCAN relaxation and single point, in our DFT code, 3 runs (174 atoms): 169 to 217 s each on 8 vCPUs (AMD EPYC).", "HSE06 relaxation and single point, in our DFT code, 3 runs (174 atoms): 22 s each on one H100.", "the whole cell's rough r²SCAN force constants, by finite differences, in our DFT code, 4 runs (174 atoms): 181 to 250 s each on one H100."]}